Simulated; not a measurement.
{"material": "F-43m AlAs(110) on P2₁/c Ca₃WO₆(10-1)", "family": "junctions of semiconductors and insulators", "design": {"substrate": "Ca3WO6", "film": "AlAs", "fit": 1}, "method": "One abrupt interface between two stoichiometric slabs in vacuum, at 0 K, with the film strained to the substrate. Indices are on the axes of each space group's standard setting. Each crystal was relaxed beforehand in r²SCAN+rVV10 in VASP. The learned potential PET-MAD ranked its faces and endings, and with D3 chose the arrangement, and but for magnetic metals and some other magnets set the film's thinning and inner displacements and each slab's far face, which DFT holds as they are. r²SCAN+rVV10 in our DFT code (PAW, 480 eV, dipole correction) relaxed up to 6 Å on each side of the interface, and the same atoms of each slab alone, for up to three pairs of endings. The values are those of the pair with the highest work of separation less the cost of its two cuts, which is the potential's less what the bare slabs gain in DFT. Band edges are those of the unstrained bulk crystals in HSE06, plus any spin–orbit shift from r²SCAN in VASP, lined up by the atoms' potentials in each slab's middle, and followed to the interface along any field there.", "check_against_measurements": {"summary": "The valence offsets were compared with published measurements on 103 pairs, whatever face was measured, and the conduction offsets on 40, many of them derived from measured gaps. They were 0.91 and 0.93 eV off (root mean square). Half of the valence offsets were within 0.38 eV, but 19 missed by over 1 eV, and the worst by 3.9 eV. Sorted afterwards, those with a face that is said to be made neutral by a partly filled plane, or with a warning of a field, did no better than predicting no change, and those with a gap of over 6 eV were about 1.2 eV off. The work and the dipole are unchecked. About a fifth of the library was added after this comparison: most of its magnets, ordered alloys and semimetals, every crystal of over 24 atoms, and those with Pr, Nd or a noble gas.", "properties": {"valence offset": {"bar": "missed, with a mean error in a change of 0.92 eV, against a bar of 0.35 and 1.76 for predicting no change", "least_change_taken_as_resolved": "0.95 eV"}, "conduction offset": {"bar": "missed, with a mean error in a change of 0.70 eV, against a bar of 0.35 and 1.42 for predicting no change", "least_change_taken_as_resolved": "0.95 eV"}}}, "known_limit": "Our DFT code often warns that a k-mesh, which is shifted off Γ, lacks the crystal's symmetry. For 107 bulk crystals with that warning, the HSE06 gaps were within 0.1 eV of VASP's. Its effect on the slabs is untested.", "warnings": ["Nothing tests how far the two crystals would react in time, or whether this interface could be grown. Other faces, endings or oxygen contents can give very different values."], "substrate": {"formula": "Ca3WO6", "space_group": "P2_1/c", "lattice_lengths_A": [5.518, 5.811, 9.664], "face": "(10-1)", "cells_in_the_ending": 1, "outer_planes_before_relaxing": "O₂, O at 0.5 Å, Ca₃W at 1.2 Å, O₂ at 2.0 Å", "on_the_relaxed_bare_face": "each element's outermost atom lies at a depth of 0.0 Å for O, 0.6 Å for Ca and 1.0 Å for W", "hse06_gap_eV": 4.62, "r2scan_rvv10_gap_without_spin_orbit_coupling_eV": 3.63, "spin_orbit_coupling_included": true, "bare_ionisation_energy_eV": 7.21, "bare_electron_affinity_eV": 2.59}, "film": {"formula": "AlAs", "space_group": "F-43m", "lattice_lengths_A": [5.667, 5.667, 5.667], "face": "(110)", "cells_in_the_ending": 1, "outer_planes_before_relaxing": "AlAs, AlAs at 2.0 Å", "on_the_relaxed_bare_face": "each element's outermost atom lies at a depth of 0.0 Å for As and 0.7 Å for Al", "note": "The lattice lengths are the unstrained crystal's, and the bare levels the strained film's.", "hse06_gap_eV": 1.98, "r2scan_rvv10_gap_without_spin_orbit_coupling_eV": 1.76, "spin_orbit_coupling_included": true, "bare_ionisation_energy_eV": 5.81, "bare_electron_affinity_eV": 3.83}, "fit": "2 cells of AlAs(110) on 1 of Ca₃WO₆(10-1), with [001] along [010], in 46.3 Å² and 106 atoms; the film is strained by +2.5% and −0.6% in the plane and −0.8% along its normal", "values": {"valence_offset_eV": 3.16, "conduction_offset_eV": 0.52, "work_of_separation_J_per_m2": 1.82, "shortest_distance_across_A": 1.76, "interface_dipole_eV": 1.76, "alignment": "staggered (type II), with the lower conduction edge in Ca₃WO₆ and the higher valence edge in AlAs"}, "standard_errors": {}, "definitions": {"valence_offset_eV": "The film's valence edge less the substrate's.", "conduction_offset_eV": "The film's conduction edge less the substrate's.", "work_of_separation_J_per_m2": "The energy to part the interface into two relaxed slabs, with the film still strained.", "shortest_distance_across_A": "The shortest distance between an atom of the substrate and one of the film.", "interface_dipole_eV": "How far joining raises the film's levels against the substrate's, from where a common vacuum level puts them."}, "search": ["the learned potential PET-MAD, with D3's dispersion, relaxed 32 placings of 2 pairs of endings, and has a work of separation of 1.85 J/m² for this one", "Ca₃WO₆ ends, before relaxing and in one cell of its face, in O₂, O at 0.5 Å, Ca₃W at 1.2 Å, O₂ at 2.0 Å", "AlAs ends, before relaxing and in one cell of its face, in AlAs, AlAs at 2.0 Å"], "other_endings": ["in the same DFT with Ca₃WO₆ ending in O, O₂ at 0.8 Å, Ca₃W at 1.6 Å, O₂ at 2.3 Å (the cut goes through a plane of O₂, and leaves it partly filled, with O), which ranks 0.52 J/m² behind: valence offset +2.74 eV, conduction offset +0.10 eV, dipole +1.04 eV and work of separation 1.40 J/m², with a bare ionisation energy of 7.51 eV for Ca₃WO₆ and Al–O nearest across (its joined cell's furthest atom, of O, moved 1.14 Å)"], "bonding": "shortest distance across 1.76 Å (Al–O, the film's atom first); contacts within 1.17 times their covalent radii and 0.7 Å of both atoms' shortest: Al–O 4.3 per nm² at 1.76–1.83 Å, As–Ca 8.6 per nm² at 2.91–3.24 Å", "structure": {"cell_A": [[5.811, 0.0, 0.0], [0.0, 7.967, 0.0], [0.0, 0.0, 50.4]], "symbols": "O O O Ca Ca W Ca O O O O O O Ca Ca W Ca O O O O O O Ca Ca W Ca O O O O O O Ca Ca W Ca O O O O O O Ca Ca W Ca O O O O O O Ca Ca W Ca O O O O O O Ca Ca W Ca O O O Al As Al As Al As Al As Al As Al As Al As Al As Al As Al As Al As Al As Al As Al As Al As Al As Al As Al As", "substrate_atoms": 70, "positions_from_the_learned_potential_A": [[2.37, 0.06, 7.14], [1.77, 3.93, 7.36], [5.52, 5.63, 7.34], [3.1, 1.99, 7.89], [0.33, 7.88, 7.81], [0.11, 4.01, 8.14], [3.14, 6.05, 7.78], [5.46, 2.25, 7.74], [4.14, 4.22, 8.95], [4.17, 7.49, 9.38], [0.8, 4.11, 9.83], [1.39, 7.25, 9.85], [2.54, 1.68, 10.13], [5.48, 5.97, 10.77], [2.9, 3.92, 10.79], [2.93, 7.86, 10.77], [0.38, 1.93, 11.08], [3.23, 6.09, 11.47], [4.5, 0.53, 11.79], [4.76, 3.48, 12.04], [1.89, 0.33, 12.39], [1.6, 3.34, 12.66], [0.31, 5.71, 12.94], [3.25, 1.88, 13.48], [0.0, 7.9, 13.58], [0.0, 3.92, 13.58], [2.56, 5.96, 13.67], [5.5, 2.12, 14.21], [4.21, 4.49, 14.49], [3.92, 7.5, 14.76], [1.02, 4.33, 15.15], [1.3, 7.34, 15.42], [2.59, 1.74, 15.7], [5.46, 5.88, 16.24], [2.91, 3.93, 16.33], [2.91, 7.92, 16.33], [0.35, 1.99, 16.43], [3.22, 6.13, 16.97], [4.51, 0.52, 17.25], [4.8, 3.54, 17.52], [1.89, 0.36, 17.91], [1.6, 3.38, 18.18], [0.31, 5.74, 18.45], [3.25, 1.91, 19.0], [0.0, 7.93, 19.09], [0.0, 3.95, 19.09], [2.56, 5.99, 19.19], [5.5, 2.16, 19.73], [4.21, 4.52, 20.01], [3.92, 7.54, 20.28], [1.06, 4.42, 20.63], [1.25, 7.47, 20.98], [2.6, 1.77, 21.29], [5.49, 5.96, 21.74], [2.91, 3.93, 21.79], [2.93, 7.91, 21.88], [0.33, 1.7, 21.93], [3.19, 6.08, 22.39], [4.51, 0.42, 22.78], [5.05, 3.69, 22.78], [1.95, 0.3, 23.49], [1.91, 3.81, 23.99], [5.77, 5.79, 24.14], [3.47, 1.71, 24.58], [0.47, 7.86, 25.21], [0.12, 3.9, 24.37], [3.4, 5.95, 24.63], [5.78, 2.09, 24.64], [4.48, 4.06, 25.68], [4.14, 7.79, 25.72], [3.15, 7.84, 42.58], [1.98, 1.86, 43.26], [0.69, 1.86, 41.17], [5.05, 7.84, 41.06], [3.57, 7.84, 39.07], [2.1, 1.87, 39.11], [0.67, 1.87, 37.11], [5.04, 7.84, 37.11], [3.58, 7.84, 35.12], [2.13, 1.87, 35.12], [0.67, 1.87, 33.13], [5.04, 7.84, 33.13], [3.59, 7.85, 31.13], [2.12, 1.86, 31.15], [0.68, 1.89, 29.15], [5.07, 7.84, 29.17], [3.45, 7.82, 27.33], [2.1, 1.88, 27.19], [3.15, 3.86, 42.58], [1.98, 5.85, 43.26], [0.69, 5.85, 41.17], [5.05, 3.85, 41.06], [3.57, 3.86, 39.07], [2.1, 5.85, 39.11], [0.67, 5.85, 37.11], [5.04, 3.86, 37.11], [3.58, 3.86, 35.12], [2.13, 5.85, 35.12], [0.67, 5.85, 33.13], [5.04, 3.86, 33.13], [3.56, 3.85, 31.15], [2.14, 5.86, 31.16], [0.67, 5.83, 29.19], [5.03, 3.86, 29.19], [3.55, 3.9, 27.23], [1.97, 5.82, 27.16]], "relaxed_positions_A": [[2.37, 0.06, 7.14], [1.77, 3.93, 7.36], [5.52, 5.63, 7.34], [3.1, 1.99, 7.89], [0.33, 7.88, 7.81], [0.11, 4.01, 8.14], [3.14, 6.05, 7.78], [5.46, 2.25, 7.74], [4.14, 4.22, 8.95], [4.17, 7.49, 9.38], [0.8, 4.11, 9.83], [1.39, 7.25, 9.85], [2.54, 1.68, 10.13], [5.48, 5.97, 10.77], [2.9, 3.92, 10.79], [2.93, 7.86, 10.77], [0.38, 1.93, 11.08], [3.23, 6.09, 11.47], [4.5, 0.53, 11.79], [4.76, 3.48, 12.04], [1.89, 0.33, 12.39], [1.6, 3.34, 12.66], [0.31, 5.71, 12.94], [3.25, 1.88, 13.48], [0.0, 7.9, 13.58], [0.0, 3.92, 13.58], [2.56, 5.96, 13.67], [5.5, 2.12, 14.21], [4.21, 4.49, 14.49], [3.92, 7.5, 14.76], [1.02, 4.33, 15.15], [1.3, 7.34, 15.42], [2.59, 1.74, 15.7], [5.46, 5.88, 16.24], [2.91, 3.93, 16.33], [2.91, 7.92, 16.33], [0.35, 1.99, 16.43], [3.22, 6.13, 16.97], [4.51, 0.52, 17.25], [4.8, 3.54, 17.52], [1.89, 0.36, 17.91], [1.6, 3.38, 18.18], [0.31, 5.74, 18.45], [3.25, 1.91, 19.0], [0.0, 7.93, 19.09], [0.0, 3.95, 19.09], [2.56, 5.99, 19.19], [5.5, 2.16, 19.73], [4.21, 4.52, 20.01], [3.92, 7.54, 20.28], [1.07, 4.42, 20.62], [1.25, 7.46, 20.95], [2.6, 1.76, 21.28], [5.49, 5.95, 21.76], [2.92, 3.93, 21.8], [2.92, 7.91, 21.88], [0.33, 1.7, 21.96], [3.18, 6.08, 22.38], [4.5, 0.41, 22.78], [5.06, 3.7, 22.78], [1.93, 0.31, 23.47], [1.92, 3.81, 23.99], [5.76, 5.78, 24.13], [3.46, 1.71, 24.6], [0.45, 7.85, 25.22], [0.12, 3.9, 24.39], [3.4, 5.95, 24.64], [5.78, 2.08, 24.61], [4.49, 4.05, 25.69], [4.12, 7.8, 25.72], [3.13, 7.84, 42.61], [1.96, 1.86, 43.29], [0.67, 1.86, 41.2], [5.03, 7.84, 41.09], [3.54, 7.84, 39.11], [2.08, 1.87, 39.14], [0.65, 1.86, 37.14], [5.01, 7.84, 37.14], [3.56, 7.84, 35.15], [2.11, 1.86, 35.15], [0.65, 1.86, 33.16], [5.01, 7.84, 33.16], [3.57, 7.84, 31.17], [2.1, 1.86, 31.18], [0.66, 1.88, 29.17], [5.04, 7.84, 29.18], [3.41, 7.82, 27.33], [2.06, 1.9, 27.18], [3.13, 3.85, 42.61], [1.96, 5.84, 43.29], [0.67, 5.84, 41.2], [5.03, 3.85, 41.09], [3.54, 3.86, 39.11], [2.08, 5.85, 39.14], [0.65, 5.85, 37.14], [5.01, 3.86, 37.14], [3.56, 3.86, 35.15], [2.11, 5.85, 35.15], [0.65, 5.85, 33.16], [5.01, 3.86, 33.16], [3.55, 3.85, 31.18], [2.11, 5.85, 31.18], [0.64, 5.83, 29.21], [5.01, 3.85, 29.2], [3.54, 3.89, 27.25], [1.95, 5.8, 27.16]], "largest_force_eV_per_A": 0.057}, "run_times": ["structure search with the learned potential PET-MAD and D3 (106 atoms): 370 s on 16 vCPUs (AMD EPYC).", "r²SCAN+rVV10 potentials and edges of a bulk crystal in our DFT code, 2 runs (2 to 20 atoms): 4 to 10 s each on 16 vCPUs (AMD EPYC, Intel Xeon).", "HSE06 band edges of a bulk crystal in our DFT code (20 atoms): 14 s on 60 vCPUs (Intel Xeon).", "HSE06 band edges of a bulk crystal in our DFT code (2 atoms): 6 s on 16 vCPUs (AMD EPYC).", "r²SCAN+rVV10 relaxation of a slab in our DFT code, 5 runs (36 to 106 atoms): 25 to 386 s each on 16 vCPUs (AMD EPYC, Intel Xeon).", "r²SCAN+rVV10 single point of a slab in our DFT code, 5 runs (36 to 106 atoms): 22 to 103 s each on 16 vCPUs (AMD EPYC, Intel Xeon)."]}